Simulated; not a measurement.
{"formula": "Sc7CCl12", "space_group": "R3", "property": "magnetic ground state among collinear orders", "method": {"name": "r²SCAN", "program": "dft", "known_error": "On oxides and halides that come out as metals without a U in our tests, it told rightly whether a magnet has a net moment or is an antiferromagnet in 25 of 44, and gave moments to 32 of 38 that have no magnetic order. Its competing phases and elements may have used any of our builds. Put on one zero, their energies agreed within 0.13 meV per atom in nine of ten, but about one magnetic run in fifty ended in another state."}, "notes": ["The moments are spins alone, and a site's is that within a sphere whose radius is about 0.4 of its atom's shortest bond.", "A label such as Sc1 counts that element's sites, in the structure's order.", "Without a U, r²SCAN can turn an insulating oxide or halide with moments into a metal.", "r²SCAN can give a metal moments that are too large, or that the real one lacks, and can choose the wrong order."], "caution": "Some of these results are doubtful; see the notes after them.", "structure": {"cell": {"a": 13.012, "c": 8.823}, "sites": [["Sc", "3a", 0, 0, 0], ["Sc", "9b", 0.0427, 0.1568, 0.3278], ["Sc", "9b", 0.1617, 0.1176, 0.6206], ["C", "3a", 0, 0, 0.4815], ["Cl", "9b", 0.0245, 0.5843, 0.1394], ["Cl", "9b", 0.0484, 0.1728, 0.8127], ["Cl", "9b", 0.1043, 0.3583, 0.1484], ["Cl", "9b", 0.1856, 0.1336, 0.1446]], "relaxed_in": "r²SCAN", "starting_structure": "a guess, made by putting other elements into another crystal's structure, and relaxing or resizing it with learned potentials"}, "values": {"magnetic_order": "ferrimagnetic", "kind_of_order_is_decided_in_this_method": false, "net_moment_μB_per_formula_unit": 1.0, "magnetisation_T": 0.027, "site_moments_μB": {"Sc1": -0.22, "Sc2": 0.12, "Sc3": 0.13, "C": -0.07}, "spin_polarisation_at_fermi_level_percent": -96, "whole_band_gap_of_the_insulating_spin_eV": 0.42, "list_of_orders": [{"order": "parallel spins on Sc1 with Sc2 and Sc3 opposed", "energy_meV_per_magnetic_atom": 0}, {"order": "spins opposed in half of the Sc1–Sc1 pairs at 8.07 Å", "energy_meV_per_magnetic_atom": 0.5}, {"order": "spins opposed in 2/3 of the Sc1–Sc1 pairs at 8.07 Å", "energy_meV_per_magnetic_atom": 0.6}, {"order": "spins opposed in 1/3 of the Sc1–Sc1 pairs at 8.07 Å", "energy_meV_per_magnetic_atom": 0.8}, {"order": "spins opposed in all of the Sc1–Sc1 pairs at 8.07 Å", "energy_meV_per_magnetic_atom": 4.7}]}, "ground_state": {"method": "r²SCAN", "program": "dft", "energy_above_hull_meV_per_atom": 0}, "notes_on_the_results": {"notes": ["By their coarse meshes of k-points, the list's energies can be several meV off.", "The polarisation is averaged over about 0.1 eV, and is negative since it favours the minority spin.", "The magnetic order is undecided, since the lowest states are too close to rank with confidence. One of them has opposed spins and no net moment, and the values are for another. Spins are parallel out to 3.26 Å, and opposed in all of the Sc1–Sc2 pairs at 3.42 Å and in all of the Sc1–Sc3 pairs at 3.84 Å. The pairs that Cl bridges at over 140° are Sc–Cl–Sc at 5.33 Å (175°) and 5.41 Å (176°), all parallel.", "This is the lowest state found from eight collinear starts. The list's distances and energies, per Sc, are from rougher runs with fewer k-points, on the structure relaxed from parallel spins. With the two compared states relaxed and with the full k-points, the best other state of short period whose large spins aren't parallel (spins opposed in 1/3 of the pairs at 8.07 Å) lies 1.0 meV per Sc higher. An order that turns over less often, as with two layers up and two down, or unevenly, as with one spin in four, lies closer to parallel spins, at +0.2 meV per Sc with the full k-points, but isn't counted as the best other state. The list leaves out the state without moments, which lies at +6.8.", "The Sc ions lie on a symmetry axis and, by a rough count from the net moment, may have their d level partly filled. Uniform strains that split it led to no clearly lower state, but no run started from a Jahn–Teller distortion that alternates from ion to ion. So r²SCAN could have missed a gap that needs such a distortion, or an order of the orbitals or charges.", "It is a half-metal, with its gap in the majority spin."]}}